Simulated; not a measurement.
{"formula": "YAlTiO5", "space_group": "Pbam", "property": "phonon spectrum", "method": {"name": "harmonic phonons by finite displacements in r²SCAN", "program": "The DFT code for the forces and phonopy 4.13 for the interpolation, with our own scripts for the force constants and sums", "known_error": "In our tests of r²SCAN on insulators without moments, the highest optical frequency at Γ, without any longitudinal shift, was typically 1.3% from the measured one (91 crystals) and the entropy at 298 K 1.2% (62), with nine in ten within about 6 and 4%, but one soft polar mode was 30% too low."}, "notes": ["The force constants are from frozen waves at 8 distinct wavevectors, on a superlattice that is at least 11 Å across.", "The LO–TO splitting is from Born charges and ε∞ found by perturbation theory with r²SCAN.", "The sums over the modes are given whether or not the crystal survives to each temperature, and leave out anharmonicity and thermal expansion.", "An instability between the calculated wavevectors could be missed, as could a weak one to a uniform strain.", "The Debye temperature is that of a Debye spectrum with the same mean frequency, and can lie far from the usual one, which rests on the sound waves.", "The dispersion's lines are in the reciprocal axes of the conventional cell, and run from Γ up to the wave that doubles the primitive cell. A point with * is interpolated, which is least sure for the lowest branches, and can make a real mode imaginary. At ζ = 0 the longitudinal modes have their shift for that direction. Only the lowest and the highest modes are listed, and … stands for the rest.", "Wavevectors q are in the reciprocal axes of the conventional cell.", "The remaining notes are on the crystal's structure and ground state.", "In a wide-gap oxide of Ti, V, Nb, Ta, Mo or W, the gap in r²SCAN is typically 0 to 15% below the measured edge of absorption, by our tests."], "values": {"has_imaginary_modes": false, "highest_frequency_cm-1": 909, "optical_frequencies_at_gamma_cm-1": [118, 132, 143, 152, 152, 162, 165, 173, 175, 176, 178, 186, 191, 193, 210, 211, 219, 233, 235, 237, 241, 243, 246, 250, 286, 289, 289, 297, 303, 305, 308, 312, 313, 315, 342, 345, 351, 351, 367, 371, 371, 376, 394, 394, 398, 399, 401, 405, 424, 425, 426, 451, 451, 457, 463, 467, 470, 470, 476, 484, 498, 503, 507, 509, 513, 514, 515, 517, 524, 536, 552, 558, 561, 572, 572, 576, 609, 617, 617, 636, 644, 652, 666, 671, 678, 730, 731, 733, 778, 787, 788, 869, 909], "frequencies_at_zone_boundary_cm-1": {"q = (0, 1/2, 0)": [81, 81, 87, 87, 126, 126, 155, 155, 160, 160, 172, 172, 177, 177, 184, 184, 205, 205, 219, 219, 238, 238, 248, 248, 266, 266, 270, 270, 275, 275, 295, 295, 302, 302, 309, 309, 332, 332, 341, 341, 368, 368, 375, 375, 380, 380, 385, 385, 403, 403, 412, 412, 423, 423, 440, 440, 456, 456, 481, 481, 491, 491, 498, 498, 506, 506, 515, 515, 518, 518, 549, 549, 560, 560, 567, 567, 568, 568, 611, 611, 623, 623, 635, 635, 669, 669, 693, 693, 731, 731, 775, 775, 804, 804, 892, 892], "q = (1/2, 0, 0)": [95, 95, 96, 96, 128, 128, 152, 152, 154, 154, 179, 179, 180, 180, 201, 201, 206, 206, 214, 214, 235, 235, 235, 235, 246, 246, 266, 266, 273, 273, 295, 295, 297, 297, 303, 303, 331, 331, 359, 359, 372, 372, 373, 373, 378, 378, 382, 382, 402, 402, 421, 421, 444, 444, 452, 452, 463, 463, 466, 466, 473, 473, 496, 496, 506, 506, 506, 506, 514, 514, 527, 527, 529, 529, 570, 570, 598, 598, 617, 617, 618, 618, 646, 646, 668, 668, 678, 678, 719, 719, 758, 758, 819, 819, 904, 904], "q = (0, 0, 1/2)": [101, 110, 135, 138, 144, 146, 147, 149, 151, 158, 160, 179, 190, 198, 199, 199, 199, 203, 210, 225, 227, 231, 243, 246, 248, 270, 280, 282, 290, 305, 308, 312, 312, 312, 326, 328, 331, 343, 345, 346, 370, 371, 376, 377, 385, 394, 396, 410, 411, 426, 429, 432, 440, 442, 455, 456, 461, 462, 468, 470, 471, 472, 489, 492, 493, 502, 507, 510, 511, 525, 530, 536, 537, 542, 544, 554, 562, 578, 579, 596, 597, 625, 636, 650, 680, 702, 709, 709, 713, 732, 754, 777, 784, 807, 868, 903], "q = (1/2, 1/2, 0)": [105, 105, 110, 110, 118, 118, 129, 129, 165, 165, 179, 179, 190, 190, 190, 190, 203, 203, 228, 228, 245, 245, 249, 249, 255, 255, 262, 262, 273, 273, 276, 276, 290, 290, 318, 318, 327, 327, 343, 343, 363, 363, 374, 374, 390, 390, 393, 393, 401, 401, 410, 410, 424, 424, 441, 441, 446, 446, 487, 487, 491, 491, 500, 500, 504, 504, 507, 507, 526, 526, 532, 532, 545, 545, 573, 573, 599, 599, 611, 611, 613, 613, 645, 645, 668, 668, 678, 678, 716, 716, 756, 756, 828, 828, 896, 896], "q = (1/2, 0, 1/2)": [112, 112, 126, 126, 129, 129, 149, 149, 149, 149, 172, 172, 194, 194, 197, 197, 209, 209, 230, 230, 237, 237, 241, 241, 263, 263, 266, 266, 291, 291, 291, 291, 313, 313, 323, 323, 343, 343, 361, 361, 372, 372, 380, 380, 397, 397, 410, 410, 423, 423, 428, 428, 438, 438, 446, 446, 458, 458, 467, 467, 481, 481, 486, 486, 496, 496, 511, 511, 516, 516, 526, 526, 530, 530, 559, 559, 560, 560, 596, 596, 610, 610, 637, 637, 685, 685, 697, 697, 750, 750, 753, 753, 799, 799, 888, 888], "q = (1/2, 1/2, 1/2)": [121, 121, 124, 124, 130, 130, 147, 147, 165, 165, 168, 168, 182, 182, 189, 189, 226, 226, 229, 229, 237, 237, 240, 240, 259, 259, 271, 271, 272, 272, 292, 292, 326, 326, 336, 336, 348, 348, 364, 364, 368, 368, 371, 371, 377, 377, 414, 414, 420, 420, 436, 436, 440, 440, 458, 458, 462, 462, 470, 470, 484, 484, 486, 486, 492, 492, 503, 503, 514, 514, 521, 521, 522, 522, 556, 556, 578, 578, 593, 593, 609, 609, 630, 630, 684, 684, 723, 723, 733, 733, 746, 746, 804, 804, 886, 886], "q = (0, 1/2, 1/2)": [126, 126, 138, 138, 146, 146, 152, 152, 154, 154, 173, 173, 174, 174, 179, 179, 217, 217, 219, 219, 237, 237, 243, 243, 263, 263, 278, 278, 286, 286, 302, 302, 319, 319, 333, 333, 337, 337, 354, 354, 357, 357, 379, 379, 380, 380, 399, 399, 427, 427, 434, 434, 440, 440, 458, 458, 469, 469, 473, 473, 477, 477, 496, 496, 497, 497, 500, 500, 512, 512, 522, 522, 540, 540, 559, 559, 577, 577, 594, 594, 594, 594, 631, 631, 696, 696, 702, 702, 751, 751, 764, 764, 778, 778, 888, 888]}, "dispersion_cm-1": {"(ζ, 0, 0)": {"ζ = 0": [0, 0, 0, 118, 132, 143, 152, 154, 162, 165, 173, 175, 176, 186, 188, 191, 210, "…", 778, 787, 866, 869, 909], "ζ = 1/4*": [50, 51, 78, 125, 130, 133, 138, 147, 161, 164, 173, 178, 184, 188, 194, "…", 766, 801, 841, 891, 908], "ζ = 1/2": [95, 95, 96, 96, 128, 128, 152, 152, 154, 154, 179, 179, 180, 180, 201, 201, 206, 206, 214, 214, 235, 235, 235, 235, 246, 246, 266, 266, 273, 273, "…", 678, 678, 719, 719, 758, 758, 819, 819, 904, 904]}, "(0, ζ, 0)": {"ζ = 0": [0, 0, 0, 120, 132, 143, 152, 152, 162, 165, 173, 175, 176, 178, 186, 193, 194, "…", 783, 788, 815, 869, 909], "ζ = 1/4*": [44, 45, 86, 108, 120, 132, 140, 153, 158, 168, 170, 173, 180, 183, 190, "…", 780, 794, 811, 877, 904], "ζ = 1/2": [81, 81, 87, 87, 126, 126, 155, 155, 160, 160, 172, 172, 177, 177, 184, 184, 205, 205, 219, 219, 238, 238, 248, 248, 266, 266, 270, 270, 275, 275, "…", 693, 693, 731, 731, 775, 775, 804, 804, 892, 892]}, "(0, 0, ζ)": {"ζ = 0": [0, 0, 0, 118, 132, 143, 152, 152, 162, 165, 173, 175, 176, 178, 191, 193, 210, "…", 787, 788, 803, 869, 909], "ζ = 1/4*": [64, 65, 120, 122, 138, 146, 148, 149, 153, 169, 172, 174, 184, 188, 192, "…", 782, 785, 805, 868, 906], "ζ = 1/2": [101, 110, 135, 138, 144, 146, 147, 149, 151, 158, 160, 179, 190, 198, 199, 199, "…", 777, 784, 807, 868, 903]}}, "density_of_states": {"bin_width_cm-1": 50, "percent_of_modes": [0, 1, 6, 8, 9, 8, 7, 8, 9, 9, 10, 5, 5, 3, 3, 3, 1, 2, 0]}, "mean_frequency_cm-1": 413, "mean_frequency_by_element_cm-1": {"Y": 182, "Al": 424, "Ti": 366, "O": 467}, "debye_temperature_of_the_mean_frequency_K": 793, "widest_gap_cm-1": 0, "zero_point_energy_meV_per_atom": 76.8, "vibrational_free_energy_meV_per_atom": {"50 K": 77, "100 K": 76, "200 K": 70, "298 K": 58, "600 K": -14, "1000 K": -164}, "vibrational_entropy_J_per_K_mol_atoms": {"50 K": 0.5, "100 K": 2.6, "200 K": 9.0, "298 K": 15.2, "600 K": 29.6, "1000 K": 41.6}, "isochoric_heat_capacity_J_per_K_mol_atoms": {"50 K": 1.4, "100 K": 5.5, "200 K": 13.3, "298 K": 17.8, "600 K": 22.7, "1000 K": 24.1}, "isochoric_specific_heat_at_298_K_J_per_g_K": 0.585, "mean_on_site_force_constant_N_per_m": {"Y": 210, "Al": 320, "Ti": 482, "O": 237}, "rms_displacement_along_one_axis_at_298_K_Å": {"Y": 0.062, "Al": 0.06, "Ti": 0.056, "O": 0.072}, "rms_displacement_along_one_axis_at_0_K_Å": {"Y": 0.035, "Al": 0.042, "Ti": 0.036, "O": 0.053}, "rms_displacement_by_axis_at_298_K_Å": {"Y": {"a": 0.066, "b": 0.058, "c": 0.062}, "Al": {"a": 0.065, "b": 0.059, "c": 0.056}, "Ti": {"a": 0.054, "b": 0.057, "c": 0.056}, "O": {"a": 0.077, "b": 0.071, "c": 0.066}}}, "structure": {"cell": {"a": 7.351, "b": 8.407, "c": 5.659}, "sites": [["Y", "4g", 0.1411, 0.3296, 0], ["Al", "4e", 0, 0, 0.243], ["Ti", "4h", 0.1236, 0.6464, 0.5], ["O", "4f", 0, 0.5, 0.2775], ["O", "4g", 0.1599, 0.0583, 0], ["O", "4h", 0.1496, 0.0723, 0.5], ["O", "8i", 0.1084, 0.7945, 0.2511]], "relaxed_in": "r²SCAN", "starting_structure": "a guess, made by putting other elements into another crystal's structure, and relaxing or resizing it with learned potentials"}, "ground_state": {"method": "r²SCAN", "program": "dft", "energy_above_hull_meV_per_atom": 0, "magnetic_order": "none"}, "notes_on_the_results": {"notes": ["The optical frequencies at Γ are without the shift of the longitudinal modes, which takes none above the highest.", "The zone's boundary is listed only where a wave doubles the cell. The softest mode there has 45% of its kinetic energy on Y, 31% on O, 13% on Ti and 11% on Al, and moves the atoms mostly along a.", "The spectrum has no gap wider than 6 cm⁻¹."]}, "run_times": {"this_property": ["r²SCAN single point (32 atoms, 32 k-points): 24 s on 4 vCPUs (AMD EPYC).", "r²SCAN single point, 122 runs: from 10 s (32 atoms, 32 k-points) to 27 s (64 atoms, 16 k-points) on 16 vCPUs, summing to 39 min.", "r²SCAN DFPT permittivity and Born charges with their ground state (32 atoms, 24 k-points, further k-points of its own for the field's response): 21 s on 16 vCPUs (AMD EPYC).", "phonopy, phonon spectrum and thermal properties from given force constants (32 atoms): 7 s on 4 vCPUs (AMD EPYC).", "phonopy, phonon density of states from given force constants (32 atoms): 4 s on 4 vCPUs (AMD EPYC).", "phonopy, phonon dispersion from given force constants (32 atoms): 2 s on 4 vCPUs (AMD EPYC).", "Together these used 11 vCPU-hours."]}}